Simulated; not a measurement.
{"material": "Pnnm RuSb₂(101) on Fm-3m PbS(100)", "family": "junctions of semiconductors and insulators", "design": {"substrate": "PbS", "film": "RuSb2", "fit": 1}, "method": "One abrupt interface between two stoichiometric slabs in vacuum, at 0 K, with the film strained to the substrate. Indices are on the axes of each space group's standard setting. Each crystal was relaxed beforehand in r²SCAN+rVV10 in VASP. The learned potential PET-MAD ranked its faces and endings, and with D3 chose the arrangement, and but for magnetic metals and some other magnets set the film's thinning and inner displacements and each slab's far face, which DFT holds as they are. r²SCAN+rVV10 in our DFT code (PAW, 480 eV, dipole correction) relaxed up to 6 Å on each side of the interface, and the same atoms of each slab alone, for up to three pairs of endings. The values are those of the pair with the highest work of separation less the cost of its two cuts, which is the potential's less what the bare slabs gain in DFT. Band edges are those of the unstrained bulk crystals in HSE06, plus any spin–orbit shift, lined up by the atoms' potentials in each slab's middle, and followed to the interface along any field there. The spin–orbit shifts of PbS and RuSb₂ are HSE06's own, on that build. They're how far the whole zone's edges move, against the mean potential, when the coupling is turned on.", "check_against_measurements": {"summary": "The valence offsets were compared with published measurements on 103 pairs, whatever face was measured, and the conduction offsets on 40, many of them derived from measured gaps. They were 0.91 and 0.93 eV off (root mean square). Half of the valence offsets were within 0.38 eV, but 19 missed by over 1 eV, and the worst by 3.9 eV. Sorted afterwards, those with a face that is said to be made neutral by a partly filled plane, or with a warning of a field, did no better than predicting no change, and those with a gap of over 6 eV were about 1.2 eV off. The work and the dipole are unchecked. About a fifth of the library was added after this comparison: most of its magnets, ordered alloys and semimetals, every crystal of over 24 atoms, and those with Pr, Nd or a noble gas.", "properties": {"valence offset": {"bar": "missed, with a mean error in a change of 0.92 eV, against a bar of 0.35 and 1.76 for predicting no change", "least_change_taken_as_resolved": "0.95 eV"}, "conduction offset": {"bar": "missed, with a mean error in a change of 0.70 eV, against a bar of 0.35 and 1.42 for predicting no change", "least_change_taken_as_resolved": "0.95 eV"}}}, "known_limit": "Our DFT code often warns that a k-mesh, which is shifted off Γ, lacks the crystal's symmetry. For 107 bulk crystals with that warning, the HSE06 gaps were within 0.1 eV of VASP's. Its effect on the slabs is untested.", "warnings": ["Nothing tests how far the two crystals would react in time, or whether this interface could be grown. Other faces, endings or oxygen contents can give very different values."], "caution": "Some of these results are doubtful; see the notes after them.", "substrate": {"formula": "PbS", "space_group": "Fm-3m", "lattice_lengths_A": [5.944, 5.944, 5.944], "face": "(100)", "cells_in_the_ending": 1, "outer_planes_before_relaxing": "PbS, PbS at 3.0 Å", "on_the_relaxed_bare_face": "each element's outermost atom lies at a depth of 0.0 Å for Pb and 0.0 Å for S", "hse06_gap_eV": 0.3, "r2scan_rvv10_gap_without_spin_orbit_coupling_eV": 0.59, "spin_orbit_coupling_included": true, "bare_ionisation_energy_eV": 4.41, "bare_electron_affinity_eV": 4.1}, "film": {"formula": "RuSb2", "space_group": "Pnnm", "lattice_lengths_A": [5.96, 6.696, 3.201], "face": "(101)", "cells_in_the_ending": 1, "outer_planes_before_relaxing": "Sb₂, Ru₂ at 0.5 Å, Sb₂ at 1.0 Å, Sb₂ at 2.8 Å", "on_the_relaxed_bare_face": "each element's outermost atom lies at a depth of 0.0 Å for Sb and 0.7 Å for Ru", "note": "The lattice lengths are the unstrained crystal's, and the bare levels the strained film's.", "hse06_gap_eV": 0.52, "r2scan_rvv10_gap_without_spin_orbit_coupling_eV": 0.17, "spin_orbit_coupling_included": true, "bare_ionisation_energy_eV": 4.87, "bare_electron_affinity_eV": 4.35}, "fit": "2 cells of RuSb₂(101) on 5 of PbS(100), with [11-1] along [01-3], in 88.3 Å² and 176 atoms; the film is strained by −0.8% and −1.8% in the plane and +0.6% along its normal", "values": {"valence_offset_eV": 0.3, "conduction_offset_eV": 0.52, "work_of_separation_J_per_m2": 0.84, "shortest_distance_across_A": 2.46, "interface_dipole_eV": 0.76, "alignment": "staggered (type II), with the lower conduction edge in PbS and the higher valence edge in RuSb₂"}, "standard_errors": {}, "definitions": {"valence_offset_eV": "The film's valence edge less the substrate's.", "conduction_offset_eV": "The film's conduction edge less the substrate's.", "work_of_separation_J_per_m2": "The energy to part the interface into two relaxed slabs, with the film still strained.", "shortest_distance_across_A": "The shortest distance between an atom of the substrate and one of the film.", "interface_dipole_eV": "How far joining raises the film's levels against the substrate's, from where a common vacuum level puts them."}, "search": ["the learned potential PET-MAD, with D3's dispersion, relaxed 32 placings, and has a work of separation of 0.84 J/m² for this one", "PbS ends, before relaxing and in one cell of its face, in PbS, PbS at 3.0 Å", "RuSb₂ ends, before relaxing and in one cell of its face, in Sb₂, Ru₂ at 0.5 Å, Sb₂ at 1.0 Å, Sb₂ at 2.8 Å"], "other_endings": [], "bonding": "shortest distance across 2.46 Å (Ru–S, the film's atom first); contacts within 1.17 times their covalent radii and 0.7 Å of both atoms' shortest: Ru–S 2.3 per nm² at 2.46–2.54 Å, Sb–S 1.1 per nm² at 2.63 Å, Ru–Pb 2.3 per nm² at 2.86–2.87 Å, Sb–Pb 2.3 per nm² at 3.01–3.16 Å", "structure": {"cell_A": [[4.203, 8.407, 0.0], [-8.407, 4.203, 0.0], [0.0, 0.0, 57.6]], "symbols": "Pb S Pb S Pb S Pb S Pb S Pb S Pb S Pb S Pb S Pb S Pb S Pb S Pb S Pb S Pb S Pb S Pb S Pb S Pb S Pb S Pb S Pb S Pb S Pb S Pb S Pb S Pb S Pb S Pb S Pb S Pb S Pb S Pb S Pb S Pb S Pb S Pb S Pb S Pb S Pb S Sb Sb Ru Ru Sb Sb Sb Sb Ru Ru Sb Sb Sb Sb Ru Ru Sb Sb Sb Sb Ru Ru Sb Sb Sb Sb Ru Ru Sb Sb Sb Sb Ru Ru Sb Sb Sb Sb Ru Ru Sb Sb Sb Sb Ru Ru Sb Sb Sb Sb Ru Ru Sb Sb Sb Sb Ru Ru Sb Sb Sb Sb Ru Ru Sb Sb Sb Sb Ru Ru Sb Sb Sb Sb Ru Ru Sb Sb Sb Sb Ru Ru Sb Sb Sb Sb Ru Ru Sb Sb Sb Sb Ru Ru Sb Sb", "substrate_atoms": 80, "positions_from_the_learned_potential_A": [[-2.1, 6.31, 6.66], [-4.2, 4.21, 6.7], [-4.2, 4.2, 9.48], [-2.1, 6.3, 9.43], [-2.1, 6.3, 12.59], [-4.2, 4.2, 12.59], [-4.2, 4.2, 15.56], [-2.1, 6.3, 15.56], [-2.1, 6.3, 18.53], [-4.2, 4.2, 18.53], [-4.2, 4.2, 21.5], [-2.1, 6.3, 21.5], [-2.15, 6.24, 24.54], [-4.21, 4.15, 24.41], [-4.31, 4.74, 28.03], [-2.22, 6.53, 27.33], [-2.1, 10.51, 6.66], [-4.2, 8.41, 6.7], [-4.2, 8.4, 9.48], [-2.1, 10.51, 9.43], [-2.1, 10.51, 12.59], [-4.2, 8.41, 12.59], [-4.2, 8.41, 15.56], [-2.1, 10.51, 15.56], [-2.1, 10.51, 18.53], [-4.2, 8.41, 18.53], [-4.2, 8.41, 21.5], [-2.1, 10.51, 21.5], [-2.07, 10.57, 24.36], [-4.2, 8.41, 24.32], [-4.16, 8.63, 27.33], [-2.21, 10.46, 28.26], [-6.3, 6.31, 6.66], [-8.4, 4.21, 6.7], [-4.2, 12.61, 9.48], [-6.3, 6.3, 9.43], [-6.3, 6.3, 12.59], [0.0, 0.0, 12.59], [0.0, 0.0, 15.56], [-6.3, 6.3, 15.56], [-6.3, 6.3, 18.53], [0.0, 0.0, 18.53], [0.0, 0.0, 21.5], [-6.3, 6.3, 21.5], [-6.35, 6.33, 24.5], [-4.19, 12.53, 24.52], [-4.19, 12.53, 27.53], [-6.41, 6.49, 27.25], [2.11, 6.31, 6.66], [0.01, 4.21, 6.7], [0.0, 4.2, 9.48], [2.11, 6.3, 9.43], [2.1, 6.3, 12.59], [0.0, 4.2, 12.59], [0.0, 4.2, 15.56], [2.1, 6.3, 15.56], [2.1, 6.3, 18.53], [0.0, 4.2, 18.53], [0.0, 4.2, 21.5], [2.1, 6.3, 21.5], [2.06, 6.26, 24.37], [-0.0, 4.2, 24.41], [-0.02, 4.11, 28.04], [2.02, 6.68, 28.21], [-2.1, 2.1, 6.66], [0.01, 8.41, 6.7], [0.0, 8.4, 9.48], [-2.1, 2.1, 9.43], [-2.1, 2.1, 12.59], [0.0, 8.41, 12.59], [0.0, 8.41, 15.56], [-2.1, 2.1, 15.56], [-2.1, 2.1, 18.53], [0.0, 8.41, 18.53], [0.0, 8.41, 21.5], [-2.1, 2.1, 21.5], [-2.11, 2.2, 24.49], [0.03, 8.38, 24.44], [-0.03, 8.48, 27.32], [-2.19, 2.2, 27.51], [-1.03, 4.06, 50.94], [1.68, 6.43, 50.94], [-0.8, 6.54, 50.36], [-2.96, 2.48, 50.35], [-6.97, 7.05, 50.11], [2.93, 8.88, 50.11], [-2.48, 3.56, 48.11], [0.23, 5.96, 48.12], [-2.37, 6.11, 47.59], [1.84, 3.99, 47.59], [-0.11, 2.35, 47.12], [-4.9, 6.25, 47.12], [2.41, 5.18, 45.32], [-1.18, 5.51, 45.32], [-3.76, 5.63, 44.79], [0.44, 3.53, 44.79], [-1.53, 1.88, 44.26], [-6.33, 5.77, 44.26], [1.0, 4.71, 42.48], [-2.6, 5.04, 42.49], [1.13, 7.27, 41.95], [-0.97, 3.06, 41.95], [1.26, 9.82, 41.42], [-7.74, 5.3, 41.42], [-0.41, 4.24, 39.64], [-4.01, 4.57, 39.65], [-0.28, 6.8, 39.11], [-2.38, 2.59, 39.11], [-6.45, 7.25, 38.58], [-0.75, 0.63, 38.58], [-1.82, 3.77, 36.8], [0.89, 6.2, 36.81], [-1.69, 6.32, 36.28], [-5.9, 8.43, 36.28], [0.54, 2.57, 35.75], [2.04, 8.56, 35.74], [-3.23, 3.31, 33.97], [-0.54, 5.73, 33.96], [-3.08, 5.86, 33.47], [1.11, 3.77, 33.48], [-0.86, 2.11, 32.97], [-5.68, 5.99, 32.99], [1.68, 4.92, 31.09], [-1.96, 5.21, 31.07], [-4.5, 5.4, 30.8], [-0.26, 3.26, 30.77], [-2.17, 1.67, 30.04], [-7.02, 5.57, 30.15], [-3.13, 10.36, 50.94], [-4.62, 4.33, 50.94], [-7.11, 4.44, 50.36], [-5.06, 8.78, 50.35], [-0.66, 9.15, 50.11], [-3.37, 6.78, 50.11], [-4.58, 9.86, 48.11], [-6.08, 3.86, 48.12], [3.93, 8.21, 47.59], [-0.26, 10.29, 47.59], [-2.21, 8.66, 47.12], [1.4, 8.35, 47.12], [-3.89, 3.08, 45.32], [-3.29, 11.82, 45.32], [2.55, 7.74, 44.79], [-1.66, 9.84, 44.79], [-3.63, 8.19, 44.26], [-0.03, 7.88, 44.26], [-1.1, 11.01, 42.48], [-4.7, 11.34, 42.49], [-5.17, 5.16, 41.95], [-3.07, 9.37, 41.95], [-5.04, 7.72, 41.42], [-1.44, 7.4, 41.42], [-2.51, 10.54, 39.64], [2.3, 6.67, 39.65], [-6.58, 4.69, 39.11], [-4.48, 8.9, 39.11], [-0.15, 9.35, 38.58], [-2.85, 6.93, 38.58], [-3.92, 10.07, 36.8], [-5.42, 4.1, 36.81], [-7.99, 4.22, 36.28], [-3.79, 2.12, 36.28], [-1.56, 8.88, 35.75], [-4.26, 6.46, 35.74], [-5.33, 9.61, 33.96], [-6.84, 3.6, 33.98], [3.21, 7.96, 33.43], [-0.98, 10.06, 33.43], [-2.96, 8.41, 32.91], [0.66, 8.09, 32.86], [-4.62, 2.83, 31.08], [-4.04, 11.55, 31.08], [1.84, 7.49, 30.53], [-2.36, 9.61, 30.62], [-4.36, 7.9, 30.2], [-0.78, 7.63, 30.23]], "relaxed_positions_A": [[-2.1, 6.31, 6.66], [-4.2, 4.21, 6.7], [-4.2, 4.2, 9.48], [-2.1, 6.3, 9.43], [-2.1, 6.3, 12.59], [-4.2, 4.2, 12.59], [-4.2, 4.2, 15.56], [-2.1, 6.3, 15.56], [-2.1, 6.3, 18.53], [-4.2, 4.2, 18.53], [-4.2, 4.2, 21.5], [-2.1, 6.3, 21.5], [-2.12, 6.23, 24.55], [-4.23, 4.18, 24.43], [-4.28, 4.65, 27.99], [-2.15, 6.47, 27.37], [-2.1, 10.51, 6.66], [-4.2, 8.41, 6.7], [-4.2, 8.4, 9.48], [-2.1, 10.51, 9.43], [-2.1, 10.51, 12.59], [-4.2, 8.41, 12.59], [-4.2, 8.41, 15.56], [-2.1, 10.51, 15.56], [-2.1, 10.51, 18.53], [-4.2, 8.41, 18.53], [-4.2, 8.41, 21.5], [-2.1, 10.51, 21.5], [-2.07, 10.57, 24.37], [-4.22, 8.42, 24.4], [-4.04, 8.62, 27.34], [-2.16, 10.49, 28.17], [-6.3, 6.31, 6.66], [-8.4, 4.21, 6.7], [-4.2, 12.61, 9.48], [-6.3, 6.3, 9.43], [-6.3, 6.3, 12.59], [0.0, 0.0, 12.59], [0.0, 0.0, 15.56], [-6.3, 6.3, 15.56], [-6.3, 6.3, 18.53], [0.0, 0.0, 18.53], [0.0, 0.0, 21.5], [-6.3, 6.3, 21.5], [-6.33, 6.32, 24.5], [-4.22, 12.54, 24.52], [-4.31, 12.57, 27.42], [-6.44, 6.39, 27.27], [2.11, 6.31, 6.66], [0.01, 4.21, 6.7], [0.0, 4.2, 9.48], [2.11, 6.3, 9.43], [2.1, 6.3, 12.59], [0.0, 4.2, 12.59], [0.0, 4.2, 15.56], [2.1, 6.3, 15.56], [2.1, 6.3, 18.53], [0.0, 4.2, 18.53], [0.0, 4.2, 21.5], [2.1, 6.3, 21.5], [2.06, 6.25, 24.39], [-0.01, 4.2, 24.42], [0.02, 4.17, 27.98], [1.99, 6.58, 28.1], [-2.1, 2.1, 6.66], [0.01, 8.41, 6.7], [0.0, 8.4, 9.48], [-2.1, 2.1, 9.43], [-2.1, 2.1, 12.59], [0.0, 8.41, 12.59], [0.0, 8.41, 15.56], [-2.1, 2.1, 15.56], [-2.1, 2.1, 18.53], [0.0, 8.41, 18.53], [0.0, 8.41, 21.5], [-2.1, 2.1, 21.5], [-2.1, 2.21, 24.45], [0.01, 8.4, 24.42], [0.01, 8.52, 27.25], [-2.21, 2.15, 27.4], [-0.97, 4.07, 50.89], [1.74, 6.44, 50.9], [-0.75, 6.55, 50.31], [-2.9, 2.49, 50.31], [-6.91, 7.06, 50.07], [2.99, 8.89, 50.07], [-2.42, 3.57, 48.07], [0.28, 5.97, 48.07], [-2.32, 6.12, 47.55], [1.89, 4.0, 47.55], [-0.05, 2.36, 47.07], [-4.85, 6.26, 47.07], [2.47, 5.19, 45.27], [-1.13, 5.52, 45.28], [-3.7, 5.64, 44.75], [0.5, 3.54, 44.75], [-1.47, 1.9, 44.22], [-6.28, 5.78, 44.21], [1.06, 4.72, 42.44], [-2.54, 5.05, 42.44], [1.19, 7.28, 41.91], [-0.91, 3.07, 41.91], [1.32, 9.83, 41.38], [-7.69, 5.31, 41.37], [-0.35, 4.25, 39.6], [-3.95, 4.58, 39.6], [-0.22, 6.81, 39.07], [-2.33, 2.6, 39.07], [-6.4, 7.26, 38.54], [-0.69, 0.64, 38.54], [-1.76, 3.78, 36.76], [0.94, 6.21, 36.77], [-1.63, 6.33, 36.23], [-5.84, 8.44, 36.23], [0.6, 2.58, 35.7], [2.1, 8.58, 35.7], [-3.2, 3.32, 33.92], [-0.5, 5.72, 33.91], [-3.05, 5.86, 33.42], [1.15, 3.78, 33.45], [-0.82, 2.12, 32.91], [-5.65, 6.0, 32.97], [1.65, 4.94, 31.05], [-1.99, 5.17, 31.01], [-4.52, 5.4, 30.75], [-0.26, 3.27, 30.68], [-2.17, 1.66, 29.99], [-6.99, 5.63, 30.11], [-3.07, 10.37, 50.89], [-4.57, 4.34, 50.9], [-7.05, 4.45, 50.31], [-5.0, 8.79, 50.31], [-0.61, 9.16, 50.07], [-3.32, 6.79, 50.07], [-4.53, 9.88, 48.07], [-6.02, 3.87, 48.07], [3.99, 8.22, 47.55], [-0.21, 10.3, 47.55], [-2.15, 8.67, 47.07], [1.46, 8.36, 47.07], [-3.83, 3.09, 45.27], [-3.23, 11.83, 45.28], [2.6, 7.75, 44.75], [-1.6, 9.85, 44.75], [-3.57, 8.2, 44.22], [0.03, 7.89, 44.21], [-1.04, 11.02, 42.44], [-4.64, 11.36, 42.44], [-5.11, 5.17, 41.91], [-3.02, 9.38, 41.91], [-4.99, 7.73, 41.38], [-1.38, 7.42, 41.37], [-2.45, 10.55, 39.6], [2.35, 6.68, 39.6], [-6.53, 4.7, 39.07], [-4.43, 8.91, 39.07], [-0.09, 9.36, 38.54], [-2.79, 6.94, 38.54], [-3.87, 10.08, 36.76], [-5.36, 4.11, 36.77], [-7.94, 4.23, 36.23], [-3.74, 2.13, 36.23], [-1.5, 8.89, 35.7], [-4.21, 6.47, 35.7], [-5.3, 9.62, 33.91], [-6.8, 3.6, 33.92], [3.26, 7.97, 33.35], [-0.95, 10.06, 33.36], [-2.92, 8.42, 32.87], [0.7, 8.1, 32.83], [-4.63, 2.83, 31.02], [-4.06, 11.53, 30.97], [1.83, 7.48, 30.47], [-2.35, 9.6, 30.45], [-4.36, 7.88, 30.24], [-0.79, 7.61, 30.17]], "largest_force_eV_per_A": 0.047}, "notes_on_the_results": {"warnings": ["Spin–orbit coupling may close or invert PbS's gap, so its edges may be out by a few tenths of an eV.", "Alone, the slab of RuSb₂ has states deep in its gap, as a face that isn't fully reconstructed does. Its bare levels, the dipole and the work may therefore be far from a real surface's, and so may the line-up where the crystals hardly bond.", "The comparison with measurements had no search of the whole zone, and took every spin–orbit shift from r²SCAN, so it doesn't test how the edges of PbS and RuSb₂ are found here."]}, "run_times": ["structure search with the learned potential PET-MAD and D3 (176 atoms): 284 s on 16 vCPUs (AMD EPYC).", "r²SCAN+rVV10 potentials and edges of a bulk crystal in our DFT code, 2 runs (2 to 6 atoms): 5 s each on 16 vCPUs (AMD EPYC).", "HSE06 band edges of a bulk crystal in our DFT code, 2 runs (2 to 6 atoms): 8 to 38 s each on 16 vCPUs (AMD EPYC, Intel Xeon).", "r²SCAN+rVV10 relaxation of a slab in our DFT code, 3 runs (80 to 176 atoms): 26 to 1,798 s each on 16 vCPUs (AMD EPYC, Intel Xeon).", "r²SCAN+rVV10 single point of a slab in our DFT code, 3 runs (80 to 176 atoms): 14 to 361 s each on 16 vCPUs (AMD EPYC, Intel Xeon).", "HSE06 band edges of PbS, at listed points and over the zone, in our DFT code (2 atoms): 9 s on 16 vCPUs (AMD EPYC).", "HSE06 band edges of PbS over the zone, without and with spin–orbit coupling, each started from r²SCAN, in our DFT code (2 atoms): 54 s on 16 vCPUs (Intel Xeon).", "HSE06 band edges of RuSb₂, at listed points and over the zone, in our DFT code (6 atoms): 15 s on 16 vCPUs (AMD EPYC).", "HSE06 band edges of RuSb₂ over the zone, without and with spin–orbit coupling, each started from r²SCAN, in our DFT code (6 atoms): 76 s on 16 vCPUs (Intel Xeon)."]}